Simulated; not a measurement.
{"formula": "Y2TiCo16", "space_group": "R3m", "property": "magnetic ground state among collinear orders", "method": {"name": "r²SCAN", "program": "dft", "known_error": "On metals of V to Ni other than oxides and halides in our tests, it told rightly whether a magnet has a net moment or is an antiferromagnet in 82 of 96, made strong magnets' net moments 14% too large on average, and gave moments to 13 of 22 that have no magnetic order. Its competing phases and elements may have used any of our builds. Put on one zero, their energies agreed within 0.13 meV per atom in nine of ten, but about one magnetic run in fifty ended in another state."}, "notes": ["The moments are spins alone, and a site's is that within a sphere whose radius is about 0.4 of its atom's shortest bond.", "A label such as Y1 counts that element's sites, in the structure's order.", "Moments that are too large can reverse the polarisation's sign, as they do in iron.", "In our tests r²SCAN made most magnetic metals' net moments too large, a few by over half. A weak moment can be several times too large, and even a large one may not be real."], "caution": "Some of these results are doubtful; see the notes after them.", "structure": {"cell": {"a": 8.316, "c": 12.211}, "sites": [["Y", "3a", 0, 0, 0], ["Y", "3a", 0, 0, 0.3038], ["Ti", "3a", 0, 0, 0.5629], ["Co", "3a", 0, 0, 0.7565], ["Co", "9b", 0.1646, 0.8354, 0.8311], ["Co", "9b", 0.1666, 0.8334, 0.1434], ["Co", "9b", 0.1694, 0.8306, 0.4892], ["Co", "18c", 0.001, 0.2936, 0.6576]], "relaxed_in": "r²SCAN", "starting_structure": "a guess, made by putting other elements into another crystal's structure, and relaxing or resizing it with learned potentials"}, "values": {"magnetic_order": "ferrimagnetic", "kind_of_order_is_decided_in_this_method": true, "net_moment_μB_per_formula_unit": 25.34, "magnetisation_T": 1.21, "site_moments_μB": {"Y1": -0.27, "Y2": -0.25, "Ti": -0.58, "Co1": 1.76, "Co2": 1.89, "Co3": 1.81, "Co4": 1.8, "Co5": 1.88}, "spin_polarisation_at_fermi_level_percent": -52, "list_of_orders": [{"order": "parallel spins on Co1, Co2, Co3, Co4 and Co5 with Ti opposed", "energy_meV_per_magnetic_atom": 0}, {"order": "spins opposed in none of the Co2–Co4 pairs at 2.37 Å, none of the Co4–Co5 pairs at 2.37 Å, all at 2.41 Å and none of the Co3–Co4 pairs at 2.43 Å", "energy_meV_per_magnetic_atom": 128}, {"order": "spins opposed in none of the Co2–Co4 pairs at 2.37 Å, all of the Co4–Co5 pairs at 2.37 Å, none at 2.41 Å and none of the Co3–Co4 pairs at 2.43 Å", "energy_meV_per_magnetic_atom": 155}, {"order": "spins opposed in all of the Co2–Co4 pairs at 2.37 Å, none of the Co4–Co5 pairs at 2.37 Å, none at 2.41 Å and all of the Co3–Co4 pairs at 2.43 Å", "energy_meV_per_magnetic_atom": 208}]}, "ground_state": {"method": "r²SCAN", "program": "dft", "energy_above_hull_meV_per_atom": 0}, "notes_on_the_results": {"notes": ["By their coarse meshes of k-points, the list's energies can be several meV off.", "The polarisation is averaged over about 0.1 eV, and is negative since it favours the minority spin.", "This is the lowest state found from 31 collinear starts. The list's distances and energies, per Co, are from rougher runs with fewer k-points, on the structure relaxed from parallel spins. With the two compared states relaxed and with the full k-points, the best other state whose large spins aren't parallel lies 116 meV per Co higher. The list leaves out further states, from +214 up."]}}